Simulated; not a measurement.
{"formula": "Y2NiAl4Ge2", "space_group": "I4/mmm", "property": "orbital make-up of the electronic states", "method": {"name": "r²SCAN, with Löwdin's projections of the states", "program": "our DFT code", "known_error": "In our tests on 61 crystals, our DFT code and VASP agreed within 0.05 eV on a centre and 1 point on a share nine times in ten, but another choice of orbitals often changes a share by 10 to 60% of itself, and typically moves a centre by 0.1 eV, or by 0.3 for an early metal's d and 0.7 for a metal's p."}, "notes": ["Our DFT code projects the states on free atoms' orbitals, made orthogonal by Löwdin's method, and our own script averages over energy, so counts and shares are approximate.", "A shell's centre is the mean energy of the middle 80% of its filled states, over all its element's atoms, and its marks are the means around their 10% and 90% points. Its count includes its share of the bonds, so a formally empty shell has one too.", "Energies are from the Fermi level, and states are counted down to −12 eV, or −17 for Y 4d, Al 3p, Ge 4s and Ge 4p. A shell may have gaps between its marks, so its centre is a mean and needn't be a level. Weight in a distant band can pull a mark far out, and the centre too.", "Densities of states are of both spins, and are converged to about 5%, except beside narrow peaks and in dips. Those at the Fermi level are averaged over about 0.1 eV, so beside a steep edge they take in its tail.", "The rest of the states lies in shells that aren't named, such as most elements' outer s, or in no orbital, as between the atoms. Most metals' empty p shells aren't projected on, so their neighbours' counts and shares take in part of that weight.", "The d shell of Y is wide enough to take in part of the neighbours' states, so its weight in the filled states and at the Fermi level can be too high."], "values": {"filled_shells": {"Y 4d": {"electrons_per_atom": 2.3, "centre_eV": -2.65, "lower_mark_eV": -7.4, "upper_mark_eV": -0.4}, "Ni 3d": {"electrons_per_atom": 8.9, "centre_eV": -3.19, "lower_mark_eV": -4.4, "upper_mark_eV": -2.2}, "Al 3p": {"electrons_per_atom": 2.1, "centre_eV": -4.44, "lower_mark_eV": -9.3, "upper_mark_eV": -1.4}, "Ge 4s": {"electrons_per_atom": 1.3, "centre_eV": -9.13, "lower_mark_eV": -10.8, "upper_mark_eV": -5.1}, "Ge 4p": {"electrons_per_atom": 3.0, "centre_eV": -3.3, "lower_mark_eV": -6.1, "upper_mark_eV": -1.4}}, "states_at_the_fermi_level_per_eV_per_atom": 0.33, "mean_states_per_eV_per_atom_in_ranges_from_the_fermi_level": {"−1.5 to 0 eV": 0.27, "−0.3 to 0 eV": 0.29, "0 to 0.3 eV": 0.32, "0 to 1.5 eV": 0.42}, "shares_at_the_fermi_level_percent": {"Y 4d": 41, "Al 3p": 19, "Ge 4p": 17, "Ni 3d": 8, "Ge 4s": 1, "the rest": 14}, "states_at_the_fermi_level_per_eV_per_atom_of_its_element": {"Y 4d": 0.61, "Ni 3d": 0.23, "Al 3p": 0.14, "Ge 4s": 0.012, "Ge 4p": 0.25}}, "structure": {"cell": {"a": 4.128, "c": 19.343}, "sites": [["Y", "4e", 0, 0, 0.1864], ["Ni", "2a", 0, 0, 0], ["Al", "8g", 0, 0.5, 0.0669], ["Ge", "4e", 0, 0, 0.3387]], "relaxed_in": "r²SCAN", "starting_structure": "a guess, made by putting other elements into another crystal's structure, and relaxing or resizing it with learned potentials"}, "ground_state": {"method": "r²SCAN", "program": "our DFT code", "energy_above_hull_meV_per_atom": 0, "magnetic_order": "none"}, "notes_on_the_results": {"notes": ["Within 1.5 eV of the Fermi level the density of states, per eV and atom and averaged over about 0.1 eV, is highest (0.61) at +1.35 eV. Within 1.5 eV of the Fermi level it is lowest (0.21) at −0.35 eV."]}, "run_times": {"this_property": ["Our DFT code, r²SCAN single point with density of states (9 atoms, 9×9×9 k-mesh, 16×16×16 k-mesh for the density of states): 21 s on 16 vCPUs (AMD EPYC)."]}}